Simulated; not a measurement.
{"property": "energy of slip along a plane", "host": "Ta", "host_structure": "bcc", "slip": "slip by 1/2[1 -1 1] on (1 1 0)", "condition": "−3% of normal strain", "series": ["The slip by 1/2[1 -1 1] on (1 1 0) in bcc Ta, by normal strain"], "definition": "It's the generalised stacking-fault energy: the excess over the perfect crystal, for each unit of area, as the crystal above a plane slips on that below. Its highest value is the unstable fault energy, and isn't a dislocation's Peierls barrier. On the straight path the atoms and the cell relax only along the normal. Its second half mirrors its first. No atom relaxes along the vector, and the plane keeps its smallest cell, so a lower route may exist. The strain lies along the normal, with the plane's lattice held. Every functional's energy is at r²SCAN's constant normal stress, and counts the work done against that, which is most of the strain's effect, so their agreement on it says little.", "method": "r²SCAN, with plane waves and PAW, in a leaning periodic cell of 10 atoms with no vacuum, and one slip plane in its 23 Å. The learned potential PET-MAD mapped 121 shifts, up to 1.0 Å to either side of the straight path, in the unstrained neutral crystal. It found no route over 4% lower, and r²SCAN's top fell by under 2% when it was shaken and freed sideways. The plane waves faded out smoothly about a cutoff of 330 eV, with Gaussian smearing of 0.2 eV, and energies are taken to zero width. It was relaxed on 16×16×2 (generalised) k-points, and its energy is on 30×30×4 (generalised). The DFT code's search for lower electronic states ran on each final structure, and included magnetic ones. PBEsol, RPBE and LDA repeated the highest points as single points on r²SCAN's structures, at 300, 300 and 300 eV. The structures were scaled by 0.993 for PBEsol, 1.010 for RPBE and 0.984 for LDA, which brings the pure host to that functional's own volume. There is no spin–orbit coupling, and no vibration or temperature. Neighbours are listed out to 3.49 Å, or to 1.22 times the nearest one's distance if that is more.", "known_errors": "The energy of slip hasn't been checked against measurements. Cells half as long again moved six curves' tops by 0.3% on average. A search on a wider grid, with about four times the points, found no lower unbroken path for any of 20 curves drawn at random. The effect of strain or of carriers hasn't been checked against measurements.", "geometry_r2SCAN": {"vector_in_the_printed_cells_ang": [0.954, -2.698, 0.0], "its_length_ang": 2.862, "gap_between_the_atomic_planes_ang": 2.267}, "straight_path": {"highest_energy_mJ_per_m2": {"r2SCAN": 894, "PBEsol": 890, "RPBE": 824, "LDA": 895}, "agreement": "The methods agree on the sign. They span 71, or 8% of their mean size.", "its_share_of_the_vector": 0.5, "steepest_slope_r2SCAN_GPa": 9.94, "curve_r2SCAN": {"share_of_the_vector": [0.1, 0.2, 0.3, 0.4, 0.5], "energy_mJ_per_m2": [122, 367, 641, 833, 894], "restoring_stress_GPa": [7.54, 9.84, 8.62, 4.37, 0.0], "expansion_along_the_normal_ang": [0.01, 0.04, 0.09, 0.13, 0.14], "shortest_distance_across_the_plane_ang": ["Ta–Ta 2.74", "Ta–Ta 2.72", "Ta–Ta 2.74", "Ta–Ta 2.77", "Ta–Ta 2.81"]}, "at_the_highest_point_r2SCAN": {"on_the_coarser_mesh_mJ_per_m2": 888, "nearest_inequivalent_atoms": [{"element": "Ta", "height_ang": -3.48, "neighbours_ang": "2 Ta at 2.795, 2 Ta at 2.811, 4 Ta at 2.862, 2 Ta at 3.247, 2 Ta at 3.261, 2 Ta at 3.305", "bader_charge_e": 0.02}, {"element": "Ta", "height_ang": -1.21, "neighbours_ang": "4 Ta at 2.809, 4 Ta at 2.862, 2 Ta at 3.261, 2 Ta at 3.305", "bader_charge_e": -0.02}], "cell_ang": [[2.862, 0.0, 0.0], [-0.954, 2.699, 0.0], [0.477, -1.349, 22.813]], "atoms_ang": ["Ta 0.954 1.349 1.061", "Ta 0.000 0.000 3.327", "Ta 0.954 1.349 5.598", "Ta 0.000 0.000 7.852", "Ta 0.954 1.349 10.127", "Ta -0.477 1.349 12.542", "Ta 1.431 0.000 14.817", "Ta -0.477 1.349 17.070", "Ta 1.431 0.000 19.342", "Ta -0.477 1.349 21.608"]}}, "perfect_crystal_r2SCAN": {"space_group": "Im-3m (229)", "unstrained_cell_to_which_the_indices_refer": {"a_ang": 3.305, "b_ang": 3.305, "c_ang": 3.305, "alpha": 90.0, "beta": 90.0, "gamma": 90.0}, "bulk_modulus_at_fixed_shape_and_sites_GPa": 200, "stress_xx_yy_zz_GPa_tension_positive": [-5.0, -5.2, -9.4], "atoms": [{"element": "Ta", "neighbours_ang": "4 Ta at 2.805, 4 Ta at 2.862, 4 Ta at 3.256, 2 Ta at 3.305", "bader_charge_e": 0.0}]}, "run_times": ["r²SCAN relaxation of the perfect crystal, in the DFT code (1 atoms): 18 s on 8 vCPUs (AMD EPYC).", "a search of paths of slip on the learned potential PET-MAD (6 atoms): 18 s on 16 vCPUs (AMD EPYC).", "r²SCAN single points of the perfect crystal, in the DFT code (10 atoms): 259 s on 8 vCPUs (Intel Xeon).", "r²SCAN relaxations and single points along a slip, in the DFT code, 2 runs (10 atoms): 633 to 1,231 s each on 16 vCPUs (Intel Xeon).", "PBEsol search for the perfect crystal's volume, in the DFT code (1 atoms): 7 s on 8 vCPUs (AMD EPYC).", "PBEsol single points on r²SCAN's structures, in the DFT code (10 atoms): 123 s on 16 vCPUs (Intel Xeon 6975P-C).", "RPBE search for the perfect crystal's volume, in the DFT code (1 atoms): 6 s on 8 vCPUs (AMD EPYC).", "RPBE single points on r²SCAN's structures, in the DFT code (10 atoms): 125 s on 16 vCPUs (Intel Xeon).", "LDA search for the perfect crystal's volume, in the DFT code (1 atoms): 16 s on 8 vCPUs (Intel Xeon).", "LDA single points on r²SCAN's structures, in the DFT code (10 atoms): 110 s on 16 vCPUs (Intel Xeon)."]}